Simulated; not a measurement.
{"material": "Pm-3m LaPb₃(111) on P-3m1 BaMg₂As₂(0001)", "family": "metals on semiconductors and insulators", "design": {"substrate": "BaMg2As2", "film": "LaPb3", "fit": 1}, "method": "One abrupt interface between two stoichiometric slabs in vacuum, at 0 K, with the film strained to the substrate. Each crystal was relaxed beforehand in r²SCAN+rVV10 in VASP. The learned potential PET-MAD ranked its faces and endings, and with D3 chose the arrangement, and but for a ferromagnet set the film's thinning and inner displacements and each slab's far face, which DFT holds as they are. r²SCAN+rVV10 in our DFT code (PAW, 480 eV, dipole correction) relaxed up to 6 Å on each side of the interface, and the same atoms of each slab alone, for up to three pairs of endings. The values are those of the pair with the highest work of separation less what its two cuts cost in the potential. Band edges are those of the unstrained bulk crystals in HSE06, plus any spin–orbit shift from r²SCAN in VASP, lined up by the atoms' potentials in each slab's middle, and followed to the interface along any field there.", "check_against_measurements": {"summary": "The barriers were compared with published measurements on 249 pairs, whatever face was measured and with a pair's two barriers related by its measured gap, and were 0.45 eV off for electrons and 0.53 for holes (root mean square), with the largest misses on wide gaps. Their differences between two substrates under one metal beat predicting none, though for electrons only narrowly without the gaps of over 5 eV, but those between two metals on one substrate didn't: they were 0.44 eV off against 0.38, though 70% of those measured at 0.2 eV or more had the right sign. The works were compared with those of 62 pairs, mostly from liquid drops on ceramics or glass and then raised by 28% (the median by which the solid metals' calculated surface energies exceed their liquids' measured surface tensions), and were 0.76 J/m² too high on average, most of all on nitrides, SiC and diamond, and their differences were worse than predicting none (1.04 against 0.54 J/m²). The dipole is unchecked. Where two metals' barriers were calculated to differ by 0.65 eV or more, the measured difference was typically a third of that, so a ranking of metals is the calculation's, and may not hold in real contacts. The 25 electron barriers that were calculated at 0.6 eV or less, with 1.5 eV or more for holes, were 0.5 eV too low on average. About a fifth of the library was added after this comparison: most of its magnets, ordered alloys and semimetals, every crystal of over 24 atoms, and those with Pr, Nd or a noble gas. Eleven electron barriers with those metals, seven of them Cr's, were then 0.77 eV off, or 0.43 without Cr on BN, which was 2.2 eV too low. Three more were stopped unfinished.", "properties": {"electron barrier": {"bar": "missed, with an error in a change of substrate of 0.63 eV, against a bar of 0.40 and 1.31 for predicting no change", "least_change_taken_as_resolved": "0.65 eV"}, "hole barrier": {"bar": "missed, with an error in a change of substrate of 0.80 eV, against a bar of 0.40 and 1.71 for predicting no change", "least_change_taken_as_resolved": "0.8 eV"}}, "failed": {"a barrier's change between two metals on one substrate": "an error of 0.44 eV, against a bar of 0.40 and 0.38 for predicting no change", "work of separation": "an error in a change of 1.04 J/m², against a bar of 0.45 and 0.54 for predicting no change"}}, "known_limit": "Against measurements of liquid metals on crystals with a gap, this method's works of separation did worse than predicting no change. They are those of ideal, clean faces, and can be many times the measured ones, above all on diamond, SiC and nitrides.", "warnings": ["Nothing tests whether the two crystals would react, or whether this interface could be grown. Other faces, endings or oxygen contents can give very different values."], "substrate": {"formula": "BaMg2As2", "space_group": "P-3m1", "lattice_lengths_A": [4.468, 4.468, 7.729], "face": "(0001)", "cells_in_the_ending": 1, "outer_planes_before_relaxing": "Mg, As at 0.8 Å, Ba at 2.9 Å", "hse06_gap_eV": 1.57, "spin_orbit_coupling_included": true, "bare_ionisation_energy_eV": 4.26, "bare_electron_affinity_eV": 2.69}, "film": {"formula": "LaPb3", "space_group": "Pm-3m", "lattice_lengths_A": [4.921, 4.921, 4.921], "face": "(111)", "cells_in_the_ending": 1, "outer_planes_before_relaxing": "LaPb₃, LaPb₃ at 2.8 Å", "bare_work_function_eV": 3.69}, "fit": "3 cells of LaPb₃(111) on 7 of BaMg₂As₂(0001), with [11-2] along [5-4-10], in 121.0 Å² and 165 atoms; the film is strained by −1.9% and −1.9% in the plane and +1.9% along its normal", "values": {"electron_barrier_eV": 0.59, "hole_barrier_eV": 0.98, "work_of_separation_J_per_m2": 0.73, "shortest_distance_across_A": 3.02, "interface_dipole_eV": 0.41}, "standard_errors": {}, "definitions": {"electron_barrier_eV": "The substrate's conduction edge less the Fermi level.", "hole_barrier_eV": "The Fermi level less the substrate's valence edge.", "work_of_separation_J_per_m2": "The energy to part the interface into two relaxed slabs, with the film still strained.", "shortest_distance_across_A": "The shortest distance between an atom of the substrate and one of the film.", "interface_dipole_eV": "How far joining raises the film's levels against the substrate's, from where a common vacuum level puts them."}, "search": ["the learned potential PET-MAD, with D3's dispersion, relaxed 32 placings, and has a work of separation of 0.87 J/m² for this one", "BaMg₂As₂ ends, before relaxing and in one cell of its face, in Mg, As at 0.8 Å, Ba at 2.9 Å", "LaPb₃ ends, before relaxing and in one cell of its face, in LaPb₃, LaPb₃ at 2.8 Å"], "other_endings": [], "bonding": "shortest distance across 3.02 Å (Pb–Mg, the film's atom first); contacts within 1.17 times their covalent radii and 0.7 Å of both atoms' shortest: Pb–Mg 5.8 per nm² at 3.02–3.35 Å, La–As 3.3 per nm² at 3.18–3.66 Å, La–Mg 5.8 per nm² at 3.40–3.74 Å", "structure": {"cell_A": [[-2.234, 11.608, 0.0], [-8.936, -7.739, 0.0], [0.0, 0.0, 50.4]], "symbols": "Mg As Ba As Mg Mg As Ba As Mg Mg As Ba As Mg Mg As Ba As Mg Mg As Ba As Mg Mg As Ba As Mg Mg As Ba As Mg Mg As Ba As Mg Mg As Ba As Mg Mg As Ba As Mg Mg As Ba As Mg Mg As Ba As Mg Mg As Ba As Mg Mg As Ba As Mg Mg As Ba As Mg Mg As Ba As Mg Mg As Ba As Mg Mg As Ba As Mg Mg As Ba As Mg Mg As Ba As Mg Mg As Ba As Mg La Pb Pb Pb La Pb Pb Pb La Pb Pb Pb La Pb Pb Pb La Pb Pb Pb La Pb Pb Pb La Pb Pb Pb La Pb Pb Pb La Pb Pb Pb La Pb Pb Pb La Pb Pb Pb La Pb Pb Pb La Pb Pb Pb La Pb Pb Pb La Pb Pb Pb", "substrate_atoms": 105, "positions_from_the_learned_potential_A": [[-4.47, -2.58, 7.48], [-6.71, -1.29, 8.06], [-6.7, -3.86, 10.25], [-4.47, -2.58, 12.36], [-6.7, -1.29, 13.16], [-4.47, -2.58, 15.06], [-6.7, -1.29, 15.85], [-6.7, -3.87, 17.97], [-4.47, -2.58, 20.09], [-6.7, -1.29, 20.89], [-4.47, -2.58, 22.78], [-6.7, -1.29, 23.58], [-6.71, -3.87, 25.68], [-4.56, -2.66, 27.92], [-6.67, -1.1, 28.52], [-6.71, 1.29, 7.48], [-8.94, 2.58, 8.06], [-8.93, 0.0, 10.25], [-6.7, 1.29, 12.36], [-8.94, 2.58, 13.16], [-6.7, 1.29, 15.06], [-8.94, 2.58, 15.85], [-8.94, 0.0, 17.97], [-6.7, 1.29, 20.09], [-8.94, 2.58, 20.89], [-6.7, 1.29, 22.78], [-8.94, 2.58, 23.58], [-8.95, 0.01, 25.7], [-6.72, 1.38, 27.74], [-8.9, 2.69, 28.66], [-2.24, 1.29, 7.48], [-4.47, 2.58, 8.06], [-4.47, 0.0, 10.25], [-2.23, 1.29, 12.36], [-4.47, 2.58, 13.16], [-2.23, 1.29, 15.06], [-4.47, 2.58, 15.85], [-4.47, 0.0, 17.97], [-2.23, 1.29, 20.09], [-4.47, 2.58, 20.89], [-2.23, 1.29, 22.78], [-4.47, 2.58, 23.58], [-4.48, -0.05, 25.62], [-2.29, 1.22, 27.72], [-4.45, 2.56, 28.18], [-4.47, 5.16, 7.48], [-6.71, 6.45, 8.06], [-6.7, 3.87, 10.25], [-4.47, 5.16, 12.36], [-6.7, 6.45, 13.16], [-4.47, 5.16, 15.06], [-6.7, 6.45, 15.85], [-6.7, 3.87, 17.97], [-4.47, 5.16, 20.09], [-6.7, 6.45, 20.89], [-4.47, 5.16, 22.78], [-6.7, 6.45, 23.58], [-6.73, 3.91, 25.63], [-4.38, 5.12, 27.8], [-6.58, 6.33, 28.54], [-8.94, 5.16, 7.48], [-8.94, -5.16, 8.06], [-8.93, -7.73, 10.25], [-8.94, 5.16, 12.36], [-8.94, -5.16, 13.16], [-8.94, 5.16, 15.06], [-8.94, -5.16, 15.85], [0.0, 0.0, 17.97], [-8.94, 5.16, 20.09], [-8.94, -5.16, 20.89], [-8.94, 5.16, 22.78], [-8.94, -5.16, 23.58], [-2.23, 11.59, 25.7], [-8.97, 5.28, 27.91], [-9.12, -5.22, 28.53], [-8.94, -2.58, 7.48], [-2.24, 6.45, 8.06], [-2.23, 3.87, 10.25], [-8.94, -2.58, 12.36], [-2.23, 6.45, 13.16], [-8.94, -2.58, 15.06], [-2.23, 6.45, 15.85], [-2.23, 3.87, 17.97], [-8.94, -2.58, 20.09], [-2.23, 6.45, 20.89], [-8.94, -2.58, 22.78], [-2.23, 6.45, 23.58], [-2.19, 3.89, 25.63], [-8.82, -2.61, 27.92], [-2.15, 6.38, 28.68], [-2.24, 9.03, 7.48], [-2.24, -1.29, 8.06], [-4.47, 7.74, 10.25], [-2.23, 9.03, 12.36], [-2.23, -1.29, 13.16], [-2.23, 9.03, 15.06], [-2.23, -1.29, 15.85], [-4.47, 7.74, 17.97], [-2.23, 9.03, 20.09], [-2.23, -1.29, 20.89], [-2.23, 9.03, 22.78], [-2.23, -1.29, 23.58], [-4.46, 7.74, 25.71], [-2.24, 9.04, 28.07], [-2.34, -1.3, 28.65], [-0.83, 1.35, 42.62], [-5.28, -2.51, 42.92], [-4.17, 9.73, 42.92], [-4.17, 0.7, 42.92], [-4.54, 2.64, 39.84], [-2.35, 0.03, 39.99], [-5.59, -0.6, 39.99], [-1.2, 3.35, 40.0], [-3.79, -1.22, 37.09], [-8.26, -5.09, 37.09], [-2.67, 2.0, 37.09], [-2.67, 11.03, 37.09], [-0.83, 1.38, 34.33], [-5.28, -2.54, 33.97], [-4.17, 9.72, 34.08], [-4.14, 0.65, 34.32], [-4.54, 2.67, 31.77], [-2.27, 0.13, 31.34], [-5.61, -0.58, 31.33], [-1.17, 3.32, 31.33], [-5.29, 6.51, 42.62], [-9.75, 2.65, 42.92], [-6.4, 3.28, 42.92], [-8.64, 5.86, 42.92], [-6.78, -3.81, 39.84], [-6.82, 5.18, 39.99], [-10.06, 4.56, 39.99], [-5.67, 8.51, 40.0], [-8.26, 3.94, 37.09], [-3.79, 7.8, 37.09], [-7.14, 7.16, 37.09], [-4.9, 4.58, 37.09], [-5.28, 6.5, 34.34], [-9.75, 2.69, 34.1], [-6.44, 3.32, 34.34], [-8.65, 5.91, 33.97], [-6.74, -3.82, 30.51], [-6.78, 5.22, 31.37], [-10.11, 4.61, 31.14], [-5.66, 8.44, 31.16], [-7.53, 0.06, 42.62], [-3.05, 3.94, 42.92], [-8.63, -3.17, 42.92], [-1.94, 7.15, 42.92], [-2.31, 9.09, 39.84], [-9.05, -1.26, 39.99], [-3.36, 5.85, 39.99], [-7.9, 2.06, 40.0], [-1.55, 5.23, 37.09], [-6.02, 1.36, 37.09], [-9.37, 0.71, 37.09], [-7.14, -1.87, 37.09], [-7.49, 0.08, 34.32], [-2.98, 3.98, 34.32], [-8.58, -3.15, 33.96], [-1.89, 7.16, 34.1], [-2.27, 9.08, 31.16], [-8.93, -1.24, 31.18], [-3.46, 5.86, 31.38], [-7.84, 1.96, 31.4]], "relaxed_positions_A": [[-4.47, -2.58, 7.48], [-6.71, -1.29, 8.06], [-6.7, -3.86, 10.25], [-4.47, -2.58, 12.36], [-6.7, -1.29, 13.16], [-4.47, -2.58, 15.06], [-6.7, -1.29, 15.85], [-6.7, -3.87, 17.97], [-4.47, -2.58, 20.09], [-6.7, -1.29, 20.89], [-4.47, -2.58, 22.78], [-6.7, -1.29, 23.58], [-6.71, -3.87, 25.73], [-4.56, -2.66, 27.94], [-6.68, -1.09, 28.54], [-6.71, 1.29, 7.48], [-8.94, 2.58, 8.06], [-8.93, 0.0, 10.25], [-6.7, 1.29, 12.36], [-8.94, 2.58, 13.16], [-6.7, 1.29, 15.06], [-8.94, 2.58, 15.85], [-8.94, 0.0, 17.97], [-6.7, 1.29, 20.09], [-8.94, 2.58, 20.89], [-6.7, 1.29, 22.78], [-8.94, 2.58, 23.58], [-8.96, 0.01, 25.73], [-6.73, 1.38, 27.72], [-8.92, 2.68, 28.66], [-2.24, 1.29, 7.48], [-4.47, 2.58, 8.06], [-4.47, 0.0, 10.25], [-2.23, 1.29, 12.36], [-4.47, 2.58, 13.16], [-2.23, 1.29, 15.06], [-4.47, 2.58, 15.85], [-4.47, 0.0, 17.97], [-2.23, 1.29, 20.09], [-4.47, 2.58, 20.89], [-2.23, 1.29, 22.78], [-4.47, 2.58, 23.58], [-4.49, -0.06, 25.63], [-2.29, 1.22, 27.69], [-4.46, 2.55, 28.19], [-4.47, 5.16, 7.48], [-6.71, 6.45, 8.06], [-6.7, 3.87, 10.25], [-4.47, 5.16, 12.36], [-6.7, 6.45, 13.16], [-4.47, 5.16, 15.06], [-6.7, 6.45, 15.85], [-6.7, 3.87, 17.97], [-4.47, 5.16, 20.09], [-6.7, 6.45, 20.89], [-4.47, 5.16, 22.78], [-6.7, 6.45, 23.58], [-6.74, 3.91, 25.65], [-4.39, 5.12, 27.78], [-6.58, 6.33, 28.56], [-8.94, 5.16, 7.48], [-8.94, -5.16, 8.06], [-8.93, -7.73, 10.25], [-8.94, 5.16, 12.36], [-8.94, -5.16, 13.16], [-8.94, 5.16, 15.06], [-8.94, -5.16, 15.85], [0.0, 0.0, 17.97], [-8.94, 5.16, 20.09], [-8.94, -5.16, 20.89], [-8.94, 5.16, 22.78], [-8.94, -5.16, 23.58], [-2.23, 11.59, 25.72], [-8.98, 5.27, 27.91], [-9.13, -5.24, 28.54], [-8.94, -2.58, 7.48], [-2.24, 6.45, 8.06], [-2.23, 3.87, 10.25], [-8.94, -2.58, 12.36], [-2.23, 6.45, 13.16], [-8.94, -2.58, 15.06], [-2.23, 6.45, 15.85], [-2.23, 3.87, 17.97], [-8.94, -2.58, 20.09], [-2.23, 6.45, 20.89], [-8.94, -2.58, 22.78], [-2.23, 6.45, 23.58], [-2.18, 3.88, 25.65], [-8.83, -2.61, 27.93], [-2.17, 6.39, 28.68], [-2.24, 9.03, 7.48], [-2.24, -1.29, 8.06], [-4.47, 7.74, 10.25], [-2.23, 9.03, 12.36], [-2.23, -1.29, 13.16], [-2.23, 9.03, 15.06], [-2.23, -1.29, 15.85], [-4.47, 7.74, 17.97], [-2.23, 9.03, 20.09], [-2.23, -1.29, 20.89], [-2.23, 9.03, 22.78], [-2.23, -1.29, 23.58], [-4.46, 7.74, 25.74], [-2.25, 9.04, 28.08], [-2.34, -1.3, 28.64], [-0.79, 1.35, 42.65], [-5.25, -2.51, 42.95], [-4.13, 9.73, 42.95], [-4.14, 0.71, 42.95], [-4.51, 2.64, 39.87], [-2.32, 0.03, 40.02], [-5.56, -0.6, 40.02], [-1.16, 3.35, 40.03], [-3.75, -1.22, 37.12], [-8.22, -5.09, 37.12], [-2.64, 2.0, 37.12], [-2.64, 11.03, 37.12], [-0.78, 1.36, 34.36], [-5.26, -2.53, 34.02], [-4.16, 9.73, 34.12], [-4.12, 0.66, 34.32], [-4.56, 2.68, 31.78], [-2.29, 0.16, 31.33], [-5.63, -0.59, 31.37], [-1.17, 3.28, 31.36], [-5.26, 6.51, 42.65], [-9.72, 2.65, 42.95], [-6.37, 3.28, 42.95], [-8.6, 5.87, 42.95], [-6.74, -3.8, 39.87], [-6.78, 5.19, 40.02], [-10.03, 4.56, 40.02], [-5.63, 8.51, 40.03], [-8.22, 3.94, 37.12], [-3.75, 7.81, 37.12], [-7.1, 7.16, 37.12], [-4.87, 4.58, 37.12], [-5.23, 6.5, 34.38], [-9.7, 2.69, 34.12], [-6.41, 3.33, 34.36], [-8.6, 5.91, 34.03], [-6.77, -3.82, 30.56], [-6.78, 5.25, 31.4], [-10.15, 4.63, 31.21], [-5.67, 8.43, 31.21], [-7.49, 0.06, 42.65], [-3.02, 3.94, 42.95], [-8.6, -3.17, 42.95], [-1.9, 7.16, 42.95], [-2.27, 9.09, 39.87], [-9.02, -1.26, 40.02], [-3.33, 5.85, 40.02], [-7.87, 2.06, 40.03], [-1.52, 5.23, 37.12], [-5.99, 1.36, 37.12], [-9.34, 0.71, 37.12], [-7.1, -1.87, 37.12], [-7.46, 0.08, 34.36], [-2.95, 3.95, 34.33], [-8.56, -3.17, 34.0], [-1.85, 7.14, 34.12], [-2.28, 9.1, 31.26], [-8.92, -1.21, 31.23], [-3.46, 5.88, 31.39], [-7.85, 1.98, 31.4]], "largest_force_eV_per_A": 0.022}, "run_times": ["structure search with the learned potential PET-MAD and D3 (165 atoms): 175 s on 16 vCPUs (AMD EPYC).", "r²SCAN+rVV10 potentials and edges of a bulk crystal in our DFT code (5 atoms): 4 s on 16 vCPUs (AMD EPYC).", "HSE06 band edges of a bulk crystal in our DFT code (5 atoms): 6 s on 16 vCPUs (AMD EPYC).", "r²SCAN+rVV10 relaxation of a slab in our DFT code, 3 runs (60 to 165 atoms): 53 to 571 s each on 16 vCPUs (AMD EPYC).", "r²SCAN+rVV10 single point of a slab in our DFT code (165 atoms): 441 s on 60 vCPUs (AMD EPYC).", "r²SCAN+rVV10 single point of a slab in our DFT code, 2 runs (60 to 105 atoms): 52 to 215 s each on 16 vCPUs (AMD EPYC)."]}